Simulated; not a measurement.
{"formula": "La2IrGe3", "space_group": "P6/mmm", "property": "Bader charges", "method": {"name": "r²SCAN, with Bader's analysis of the density", "program": "our DFT code", "known_error": "In our tests on over 100 crystals, our DFT code's and VASP's mean charges of an element differed by 0.01 e in the median, and by about 0.3 e at most, in perchlorates, where our DFT code's match a calculation with all the electrons."}, "notes": ["Sites are numbered by element in the order of the structure's list, and are given only where an element's atoms differ by 0.05 e or more.", "A Bader charge is not an oxidation state: in a salt it's usually smaller, and in an alloy it also counts how the atoms share the space.", "Our own script averages the atoms' charges, and gives any maximum of the density on a bond between two like atoms of a non-metal or metalloid to those atoms.", "Electrons between the atoms, as in an electride, count as an atom's unless the density has a maximum there.", "The values leave out spin–orbit coupling."], "caution": "The crystal's structure or ground state is in some doubt; see the notes after the results.", "structure": {"cell": {"a": 8.548, "c": 4.355}, "sites": [["La", "1a", 0, 0, 0], ["La", "3f", 0.5, 0, 0], ["Ir", "2d", "1/3", "2/3", 0.5], ["Ge", "6m", 0.1688, 0.3376, 0.5]], "relaxed_in": "r²SCAN", "starting_structure": "a guess, made by putting other elements into another crystal's structure, and relaxing or resizing it with learned potentials"}, "values": {"mean_charges_e": {"La": 1.57, "Ir": -1.34, "Ge": -0.6}, "charges_of_unlike_sites_e": {"La1": 1.45, "La2": 1.61}, "mean_basin_volumes_Å3": {"La": 22.2, "Ir": 26.6, "Ge": 22.2}}, "ground_state": {"method": "r²SCAN", "program": "our DFT code", "energy_above_hull_meV_per_atom": 0, "magnetic_order": "none"}, "notes_on_the_results": {"notes": ["The remaining notes are on the crystal's structure and ground state.", "Learned potentials relaxed some other structures of this formula and put them higher, and DFT didn't calculate them, so one may still be lower."]}, "run_times": {"this_property": ["Our DFT code, r²SCAN single point with Bader charges (12 atoms, 432 k-points): 35 s on 4 vCPUs (AMD EPYC)."]}}